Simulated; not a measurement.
{"formula": "K2Ac2Hf3O10", "space_group": "I4/mmm", "property": "effective masses", "method": {"name": "r²SCAN without spin–orbit coupling or phonons, as the bare bands' conductivity masses, averaged over each edge's carriers at 300 K", "program": "The DFT code and BoltzTraP2 26.3.1"}, "notes": ["A carrier's mass is the harmonic mean over directions.", "The distance to the next band is the least at one k-point, among the states within 0.1 eV of the edge.", "Values are capped at 50 mₑ. A heavier mass is only rough, and the interpolation's noise can make it far too light.", "Coordinates of k are in the reciprocal axes of the conventional cell.", "The remaining notes are on the crystal's structure and ground state.", "The gap in r²SCAN is typically 20 to 30% too narrow, by our tests."], "caution": "Some of these results are doubtful; see the notes after them.", "values": {"electron_mass_mₑ": 0.55, "electron_masses_by_direction_mₑ": {"in the ab plane": 0.37, "along c": "over 50"}, "electron_density_of_states_mass_mₑ": 1.0, "effective_density_of_conduction_states_at_300_K_per_cm3": 2.5e+19, "conduction_bottom_at": "Γ", "distance_to_the_next_conduction_band_eV": 0.39, "hole_mass_mₑ": 6.1, "hole_masses_by_direction_mₑ": {"in the ab plane": 8.6, "along c": 3.9}, "hole_density_of_states_mass_mₑ": 9.7, "effective_density_of_valence_states_at_300_K_per_cm3": 7.6e+20, "valence_top_at": "near k = (0.12, 0.12, 0)", "distance_to_the_next_valence_band_eV": 0.0}, "structure": {"cell": {"a": 4.082, "c": 31.276}, "sites": [["K", "4e", 0, 0, 0.2873], ["Ac", "4e", 0, 0, 0.4272], ["Hf", "2a", 0, 0, 0], ["Hf", "4e", 0, 0, 0.1416], ["O", "4c", 0, 0.5, 0], ["O", "4e", 0, 0, 0.0657], ["O", "4e", 0, 0, 0.2023], ["O", "8g", 0, 0.5, 0.1264]], "relaxed_in": "r²SCAN", "starting_structure": "a guess, made by putting other elements into another crystal's structure, and relaxing or resizing it with learned potentials"}, "ground_state": {"method": "r²SCAN", "program": "dft", "energy_above_hull_meV_per_atom": 0, "magnetic_order": "none"}, "notes_on_the_results": {"notes": ["Electrons, whose edge lies at Γ: 0.37 mₑ in the ab plane and over 73000 along c, with a harmonic mean of 0.55. Their density-of-states mass, with all bands and valleys, is 1.00 mₑ. At the edge's own wavevector, the next band lies 0.42 eV higher. Among the states within 0.1 eV of the edge, that vertical distance falls to about 0.39 eV.", "HSE06 puts the valence top at zone-boundary point k = (0.5, 0.5, 0), so the holes' masses may differ from these."], "on_the_method": {"known_error": "We have no test on bands as narrow as its holes', whose masses depend strongly on the functional, and whose real carriers often hop as small polarons, while in our tests the electrons' masses of 12 semiconductors were 8% off HSE06's."}}, "run_times": {"this_property": ["r²SCAN single point with band energies, 2 runs (17 atoms, 49 k-points): 32 s (bands at 1 k-point) and 49 s (bands at 30 k-points) on 4 vCPUs (Intel Xeon).", "r²SCAN single point with band energies, 5 runs (17 atoms, 49 k-points): from 20 s (bands at 68 k-points) to 63 s (bands at 320 k-points) on 16 vCPUs (Intel Xeon), summing to 3.2 min.", "BoltzTraP2, band interpolation and Boltzmann transport (17 atoms, 11 bands, 374 irreducible k-points): 17 s on 4 vCPUs (AMD EPYC).", "Together these used 57 vCPU-minutes."]}}